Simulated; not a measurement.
{"series": "Selective deposition: RuCp₂ [bis(cyclopentadienyl)ruthenium] on a layer of SiMe₃(NMe₂) [(dimethylamino)trimethylsilane] on each surface", "what_changes": "the surface", "about": "These values are gathered from the members' own records, and the series may have further members that aren't given here. A pair of members is compared in the methods that have both. The methods disagree on it if two put it in opposite orders, each by more than any stated margin, and it's otherwise too close to tell if one is within that margin. Signs are counted likewise. A percentage is null where the mean size is within the margin. Agreement between methods doesn't show that they're right.", "quantities": [{"quantity": "the whole precursor's adsorption energy on the full layer, in eV", "methods_and_checks": ["Plane-wave PAW DFT on slabs in the DFT code. Learned potentials proposed the structures, r²SCAN+rVV10 converged them, and any other method is a single point on those. Energies have no zero-point terms. Each member has the fastest of its searched reactions, by transition-state theory at 250 °C and 10 Pa, so the sort can change along the series. A product can fall back until its by-product leaves, or until a further step uses it up, which is assumed to take a second. An H atom that splits off an arriving molecule on a metal is assumed not to return. The layer is one packing in a small periodic cell, on an ideal slab, and a missing molecule repeats in every cell. A real layer has a range of gaps, and boundaries and dirt, and can spread aside to make room. A co-reactant can also change it, as by hydrolysing a silane's remaining ligands. So these numbers don't say whether a real film grows. No barrier in a layer has been checked against a measurement. Forty cases on layers were searched again, from another seed and with twice the effort. In r²SCAN+rVV10, 76 bound states moved by 0.06 eV on average (5% of the binding), and three were lower by 0.2 to 0.9 eV. 126 reactions' tops moved by 0.15 eV (13% of their mean distance from the gas's level): 12 were lower by 0.2 to 1.3 eV, and 14 higher by 0.2 to 1.0. So the fastest rate at 250 °C moved over a hundredfold on 17 of 75 faces. Both searches share their potentials and their rules for sites, and can miss the same path. These are calculated steps on ideal slabs, and no forecast of whether or where a film grows, even where the methods agree. A rule that we built on such steps called 22 of 50 published cases of selective deposition rightly (44%), where always saying “no selectivity” gets 25."], "members": [{"member": "amorphous SiO₂ with 4.1 OH per nm²", "r²SCAN+rVV10": -0.54, "rev-vdW-DF2": -0.45, "optB88-vdW": -0.72, "HSE06-D3(BJ)": -0.56, "ωB97M-V": -0.65}, {"member": "bare Ru(0001)", "r²SCAN+rVV10": -0.56, "rev-vdW-DF2": -0.48, "optB88-vdW": -0.67}, {"member": "methylated amorphous SiO₂ (a model of SiOCH), with 2.8 Si–CH₃ and 1.4 OH per nm²", "r²SCAN+rVV10": -0.61, "rev-vdW-DF2": -0.56, "optB88-vdW": -0.79, "HSE06-D3(BJ)": -0.71, "ωB97M-V": -0.69}], "agreement": {"margin": 0.1, "all methods": {"on_each_member's_sign": {"agree": 3, "disagree": 0}, "on_each_pair's_order": {"agree": 0, "disagree": 0, "too_close_to_tell": 3}}, "rev-vdW-DF2 against r²SCAN+rVV10": {"on_each_member's_sign": {"agree": 3, "disagree": 0}, "on_each_pair's_order": {"agree": 0, "disagree": 0, "too_close_to_tell": 3}, "mean_difference": 0.0733, "mean_absolute_difference_as_percent_of_the_mean_size": 12.9, "mean_absolute_difference_in_changes_between_members_as_percent_of_their_mean_size": null}, "optB88-vdW against r²SCAN+rVV10": {"on_each_member's_sign": {"agree": 3, "disagree": 0}, "on_each_pair's_order": {"agree": 0, "disagree": 0, "too_close_to_tell": 3}, "mean_difference": -0.157, "mean_absolute_difference_as_percent_of_the_mean_size": 27.5, "mean_absolute_difference_in_changes_between_members_as_percent_of_their_mean_size": null}, "HSE06-D3(BJ) against r²SCAN+rVV10": {"on_each_member's_sign": {"agree": 2, "disagree": 0}, "on_each_pair's_order": {"agree": 0, "disagree": 0, "too_close_to_tell": 1}, "mean_difference": -0.06, "mean_absolute_difference_as_percent_of_the_mean_size": 10.4, "mean_absolute_difference_in_changes_between_members_as_percent_of_their_mean_size": null}, "ωB97M-V against r²SCAN+rVV10": {"on_each_member's_sign": {"agree": 2, "disagree": 0}, "on_each_pair's_order": {"agree": 0, "disagree": 0, "too_close_to_tell": 1}, "mean_difference": -0.095, "mean_absolute_difference_as_percent_of_the_mean_size": 16.5, "mean_absolute_difference_in_changes_between_members_as_percent_of_their_mean_size": null}}}, {"quantity": "the energy of the fastest reaction's top on the full layer, from the reactants, in eV", "methods_and_checks": ["Plane-wave PAW DFT on slabs in the DFT code. Learned potentials proposed the structures, r²SCAN+rVV10 converged them, and any other method is a single point on those. Energies have no zero-point terms. Each member has the fastest of its searched reactions, by transition-state theory at 250 °C and 10 Pa, so the sort can change along the series. A product can fall back until its by-product leaves, or until a further step uses it up, which is assumed to take a second. An H atom that splits off an arriving molecule on a metal is assumed not to return. The layer is one packing in a small periodic cell, on an ideal slab, and a missing molecule repeats in every cell. A real layer has a range of gaps, and boundaries and dirt, and can spread aside to make room. A co-reactant can also change it, as by hydrolysing a silane's remaining ligands. So these numbers don't say whether a real film grows. No barrier in a layer has been checked against a measurement. Forty cases on layers were searched again, from another seed and with twice the effort. In r²SCAN+rVV10, 76 bound states moved by 0.06 eV on average (5% of the binding), and three were lower by 0.2 to 0.9 eV. 126 reactions' tops moved by 0.15 eV (13% of their mean distance from the gas's level): 12 were lower by 0.2 to 1.3 eV, and 14 higher by 0.2 to 1.0. So the fastest rate at 250 °C moved over a hundredfold on 17 of 75 faces. Both searches share their potentials and their rules for sites, and can miss the same path. These are calculated steps on ideal slabs, and no forecast of whether or where a film grows, even where the methods agree. A rule that we built on such steps called 22 of 50 published cases of selective deposition rightly (44%), where always saying “no selectivity” gets 25."], "members": [{"member": "amorphous SiO₂ with 4.1 OH per nm²", "note": "O–H* + RuCp₂ → O–Ru(C₅H₅)* + CpH.", "r²SCAN+rVV10": 3.33, "rev-vdW-DF2": 3.49, "optB88-vdW": 3.07, "HSE06-D3(BJ)": 3.65, "ωB97M-V": 3.4}, {"member": "methylated amorphous SiO₂ (a model of SiOCH), with 2.8 Si–CH₃ and 1.4 OH per nm²", "note": "O–H* + RuCp₂ → O–Ru(C₅H₅)* + CpH.", "r²SCAN+rVV10": 1.92, "rev-vdW-DF2": 1.93, "optB88-vdW": 1.56, "HSE06-D3(BJ)": 2.06, "ωB97M-V": 2.2}], "agreement": {"margin": 0.1, "all methods": {"on_each_member's_sign": {"agree": 2, "disagree": 0}, "on_each_pair's_order": {"agree": 1, "disagree": 0}}, "rev-vdW-DF2 against r²SCAN+rVV10": {"on_each_member's_sign": {"agree": 2, "disagree": 0}, "on_each_pair's_order": {"agree": 1, "disagree": 0}, "mean_difference": 0.085, "mean_absolute_difference_as_percent_of_the_mean_size": 3.2, "mean_absolute_difference_in_changes_between_members_as_percent_of_their_mean_size": 10.6}, "optB88-vdW against r²SCAN+rVV10": {"on_each_member's_sign": {"agree": 2, "disagree": 0}, "on_each_pair's_order": {"agree": 1, "disagree": 0}, "mean_difference": -0.31, "mean_absolute_difference_as_percent_of_the_mean_size": 11.8, "mean_absolute_difference_in_changes_between_members_as_percent_of_their_mean_size": 7.1}, "HSE06-D3(BJ) against r²SCAN+rVV10": {"on_each_member's_sign": {"agree": 2, "disagree": 0}, "on_each_pair's_order": {"agree": 1, "disagree": 0}, "mean_difference": 0.23, "mean_absolute_difference_as_percent_of_the_mean_size": 8.8, "mean_absolute_difference_in_changes_between_members_as_percent_of_their_mean_size": 12.8}, "ωB97M-V against r²SCAN+rVV10": {"on_each_member's_sign": {"agree": 2, "disagree": 0}, "on_each_pair's_order": {"agree": 1, "disagree": 0}, "mean_difference": 0.175, "mean_absolute_difference_as_percent_of_the_mean_size": 6.7, "mean_absolute_difference_in_changes_between_members_as_percent_of_their_mean_size": 14.9}}}, {"quantity": "the whole precursor's adsorption energy on the layer with one molecule missing, in eV", "methods_and_checks": ["Plane-wave PAW DFT on slabs in the DFT code. Learned potentials proposed the structures, r²SCAN+rVV10 converged them, and any other method is a single point on those. Energies have no zero-point terms. Each member has the fastest of its searched reactions, by transition-state theory at 250 °C and 10 Pa, so the sort can change along the series. A product can fall back until its by-product leaves, or until a further step uses it up, which is assumed to take a second. An H atom that splits off an arriving molecule on a metal is assumed not to return. The layer is one packing in a small periodic cell, on an ideal slab, and a missing molecule repeats in every cell. A real layer has a range of gaps, and boundaries and dirt, and can spread aside to make room. A co-reactant can also change it, as by hydrolysing a silane's remaining ligands. So these numbers don't say whether a real film grows. No barrier in a layer has been checked against a measurement. Forty cases on layers were searched again, from another seed and with twice the effort. In r²SCAN+rVV10, 76 bound states moved by 0.06 eV on average (5% of the binding), and three were lower by 0.2 to 0.9 eV. 126 reactions' tops moved by 0.15 eV (13% of their mean distance from the gas's level): 12 were lower by 0.2 to 1.3 eV, and 14 higher by 0.2 to 1.0. So the fastest rate at 250 °C moved over a hundredfold on 17 of 75 faces. Both searches share their potentials and their rules for sites, and can miss the same path. These are calculated steps on ideal slabs, and no forecast of whether or where a film grows, even where the methods agree. A rule that we built on such steps called 22 of 50 published cases of selective deposition rightly (44%), where always saying “no selectivity” gets 25."], "members": [{"member": "amorphous SiO₂ with 4.1 OH per nm²", "r²SCAN+rVV10": -0.69, "rev-vdW-DF2": -0.64, "optB88-vdW": -0.9, "HSE06-D3(BJ)": -0.78, "ωB97M-V": -0.77}, {"member": "bare Ru(0001)", "r²SCAN+rVV10": -1.0, "rev-vdW-DF2": -0.72, "optB88-vdW": -0.81}], "agreement": {"margin": 0.1, "all methods": {"on_each_member's_sign": {"agree": 2, "disagree": 0}, "on_each_pair's_order": {"agree": 0, "disagree": 0, "too_close_to_tell": 1}}, "rev-vdW-DF2 against r²SCAN+rVV10": {"on_each_member's_sign": {"agree": 2, "disagree": 0}, "on_each_pair's_order": {"agree": 0, "disagree": 0, "too_close_to_tell": 1}, "mean_difference": 0.165, "mean_absolute_difference_as_percent_of_the_mean_size": 19.5, "mean_absolute_difference_in_changes_between_members_as_percent_of_their_mean_size": 74.2}, "optB88-vdW against r²SCAN+rVV10": {"on_each_member's_sign": {"agree": 2, "disagree": 0}, "on_each_pair's_order": {"agree": 0, "disagree": 0, "too_close_to_tell": 1}, "mean_difference": -0.01, "mean_absolute_difference_as_percent_of_the_mean_size": 23.7, "mean_absolute_difference_in_changes_between_members_as_percent_of_their_mean_size": 129.0}}}]}